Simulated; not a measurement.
{"reaction": "Cu(iPr-amd) + NH2 → Cu(CH3CH(CH2)NC(CH3)NCH(CH3)CH3) + NH3", "what": "Abstraction in the gas: NH2 takes H from C.", "abbreviations": {"iPr-amd": "N,N'-diisopropylacetamidinate, C8H17N2"}, "about": "One reaction of two uncharged molecules in the gas. The first is a precursor for atomic layer or chemical vapour deposition, a fragment of one or the product of its earlier exchanges, and the other a co-reactant, etchant, by-product or radical that it may meet. Such reactions run where doses overlap, and are only analogues of those on a surface. The reaction was listed by rule, so the same pair may react faster in another way, and its molecules may never have been made. Each is taken as a monomer, though some, such as BH3 and many of Al's, dimerise. Formulas show which atoms are joined, and no multiple bonds.", "method": {"program": "PySCF 2.15.1, in Gaussian basis sets with density fitting. Elements beyond Kr have scalar-relativistic core potentials, and lighter ones no relativity.", "search": "The learned potential OrbMol-v2 searched each molecule's shapes, conformers and spins. It sought the path from random guesses with the bonds half made, and by drawing the free molecules together, and followed each saddle down on both sides. Isomers of one complex are taken to interconvert freely.", "structures": "The lowest few forms of each molecule and the lowest path's saddles were relaxed in ωB97X-D3(BJ), in def2-TZVP with def2-SVP on C and H. So were that path's intermediates, and the reactants' complex and the deepest one where the potential binds them by over 34 kJ/mol, in one whole spin. That functional also gave the harmonic vibrations (by finite differences), the dipoles, the Mayer bond orders and the Hirshfeld charges, whose free atoms are spherical, spin-restricted Hartree–Fock ones.", "energies": "Single points on those structures in def2-TZVPD, with no counterpoise correction. ωB97M-V is the main method, and each molecule has the spin that is lowest in it. Open shells are unrestricted, and so is a singlet saddle, pair's complex or molecule with a partly filled d shell, where ωB97X-D3(BJ) finds that lower. Those states were tested for stability only in that functional, from which the others start. The d⁰ molecules of Cr, Ru and Os were tested too, unless a doubt says otherwise, but are taken as open shells only where all four functionals prefer that by 8 kJ/mol or more, since exact exchange favours it. Other singlet molecules are restricted and untested. r²SCAN has no exact exchange, and usually puts barriers too low. Spin–orbit coupling is left out, but for the levels of free O, OH and halogen atoms, which are from separate first-order PBE0 runs in our DFT code.", "thermal_terms": "Ideal gases at 1 bar, of rigid rotors with unscaled harmonic vibrations, each in one conformer. The entropy of modes under about 100 cm⁻¹ is damped by Grimme's formula. All the methods share these terms.", "rates": "Transition-state theory from the free reactants over each saddle, with Eckart's tunnelling. That is in series with their meeting, as hard spheres 5 Å across, and with the products' parting, by detailed balance with such a meeting (or for a single product, with its falling apart at kT/h). They're forward rates, in the limit of high pressure, with any complex in a steady state. An error of 10 kJ/mol changes one eightfold at 300 °C. The shared entropies' error can be tenfold too, and isn't in the spread."}, "known_errors": ["Against measurements on small molecules, ωB97M-V missed three of our five marks. Its reaction enthalpies are off by 7 kJ/mol on average (8%) in 27 cases with no transition metal, which passed, and by 20 (24%) in 14 with one, which missed. Its 16 rates of abstraction are off threefold on average, which passed. Its 12 other rates are off twentyfold, and their changes between like cases by 106%, which missed. The worst are its only two of transition metals: Ti(NMe2)4 with NH3 is ten million times too slow, for no known reason, and Fe(CO)4 with H2, which changes spin, 20,000 times too fast. Its 20 activation energies are off by 7 kJ/mol (42%), which missed. In that order CCSD(T), which lacks that Ti case, is off by 6%, 16%, elevenfold, eightfold and 21%. Four more cases have no calculated rate. Nearly all the rates are of silanes and germanes, and none is of Mo, W, Ru, Rh or Ir, nor of an exchange between centres, a silylation, an addition to an oxo or a transfer of O.", "In 47 random cases with a rate, most of them small, a separate search from other random starts gave one over ten times higher in 1 (2%), by 300,000 times, and over ten times lower in 2.", "DFT refines only the potential's lowest saddle for a stage, unless that fails. "], "molecules": {"Cu(iPr-amd)": {"spin": "singlet", "reacting_bonds": ["C–H 1.10 Å, order 0.97"], "charges_e": ["Cu +0.36", "C -0.13"], "dipole_D": 0.46, "symmetry_number": 2}, "NH2": {"spin": "doublet", "dipole_D": 1.95, "symmetry_number": 2}, "Cu(CH3CH(CH2)NC(CH3)NCH(CH3)CH3)": {"spin": "doublet", "charges_e": ["Cu +0.43"], "dipole_D": 2.92, "symmetry_number": 1}, "NH3": {"spin": "singlet", "reacting_bonds": ["N–H 1.01 Å, order 1.00"], "charges_e": ["N -0.33"], "dipole_D": 1.7, "symmetry_number": 3}}, "of_which_zero_point_kJ_mol": 6.8, "reaction_entropy_at_298_K_J_mol_K": -7.2, "paths": [{"whole_spin": "doublet", "tries": 224, "path": "The lowest found. A lower one may exist.", "stages": [{"saddle_between": "the reactants' complex and the products' complex, by descents on the potential, whose saddle is like this one", "imaginary_mode_cm-1": "2589i", "enthalpy_over_the_free_reactants_at_298_K_kJ_mol": {"ωB97M-V": -50.3, "PW6B95-D3(BJ)": -67.2, "PBE0-D3(BJ)": -83.9, "r²SCAN-D4": -123.9, "range": "73.6 kJ/mol, 91% of their mean size", "signs": "agree"}, "of_which_zero_point_kJ_mol": 0.6, "entropy_at_298_K_J_mol_K": -162.4, "parting": ["C–H 1.42 Å, order 0.51"], "forming": ["N–H 1.28 Å, order 0.52"], "other_bonds_between_the_two": ["Cu–N 1.90 Å, order 0.63"], "charge_on_the_first_reactants_atoms_e": 0.04, "spin_on_them": 0.73, "structure_Å": "Cu 0.00 0.00 0.00; C -2.64 -2.61 -1.15; H -2.34 -3.33 -1.93; H -2.78 -3.17 -0.22; H -3.59 -2.16 -1.46; C -1.56 -1.55 -0.99; N -0.31 -1.85 -0.63; C 0.23 -3.19 -0.61; H -0.57 -3.92 -0.35; C 0.79 -3.58 -1.98; H 0.01 -3.52 -2.76; H 1.20 -4.60 -1.98; H 1.59 -2.88 -2.26; C 1.30 -3.27 0.47; H 0.88 -3.02 1.46; H 1.75 -4.28 0.52; H 2.11 -2.55 0.25; N -1.76 -0.25 -1.17; C -2.95 0.49 -0.84; H -3.85 -0.16 -0.90; C -2.91 0.98 0.60; H -3.61 1.78 0.85; H -1.59 1.47 0.77; H -2.91 0.17 1.35; C -3.12 1.64 -1.83; H -4.02 2.24 -1.60; H -2.24 2.30 -1.79; H -3.21 1.26 -2.86; N -0.33 1.63 0.92; H -0.11 2.52 0.49; H -0.25 1.73 1.93"}], "lowest_complexes_found": [{"what": "the reactants' complex", "enthalpy_over_the_free_reactants_at_298_K_kJ_mol": {"ωB97M-V": -230.9, "PW6B95-D3(BJ)": -236.0, "PBE0-D3(BJ)": -243.8, "r²SCAN-D4": -271.2, "range": "40.3 kJ/mol, 16% of their mean size", "signs": "agree"}, "entropy_at_298_K_J_mol_K": -144.5, "parting": ["C–H 1.10 Å, order 0.96"], "forming": ["N–H 3.78 Å, order 0.00"], "other_bonds_between_the_two": ["Cu–N 1.79 Å, order 1.09"], "charge_on_the_first_reactants_atoms_e": 0.25, "spin_on_them": 0.69}]}], "rates": {"°C": [100, 200, 300, 400], "log10_rate_constant_cm3_per_molecule_and_s": {"ωB97M-V": [-9.3, -9.5, -10.0, -10.4], "PW6B95-D3(BJ)": [-9.2, -9.2, -9.2, -9.4], "PBE0-D3(BJ)": [-9.2, -9.2, -9.2, -9.1], "r²SCAN-D4": [-9.2, -9.2, -9.1, -9.1], "range": [0.1, 0.3, 0.9, 1.3]}, "ωB97M-V_log10_chance_per_collision": [0.0, -0.3, -0.8, -1.3], "ωB97M-V_limited_at_300_°C_by": "a saddle", "ωB97M-V_tunnelling_factor_at_the_highest_saddle": [1.0, 1.0, 1.0, 1.0]}, "doubts": ["Some of these results are doubtful; see the notes after them."], "notes_on_the_results": {"doubts": ["Its highest saddle lies below the free reactants in electronic energy, where transition-state theory overstates the rate. No barrier was sought on the way into the complex before it.", "At 100 °C and 1 bar a complex's free energy in ωB97M-V is 130 kJ/mol under both the free reactants' and the products'. So once collisions have cooled it the pair can be held there, and the products may come far more slowly than this rate, which counts only free reactants."]}, "run_times": ["search over shapes, conformers and spins, with the learned potential OrbMol-v2, 2 runs (27 to 28 atoms): 116 to 133 s each on 16 vCPUs (AMD EPYC).", "ωB97X-D3(BJ) relaxations and vibrations, and single points in four functionals, in PySCF, 3 runs (27 to 28 atoms): 2,602 to 4,356 s each on 16 vCPUs (AMD EPYC, Intel Xeon).", "search over shapes, conformers and spins, with the learned potential OrbMol-v2, 2 runs (3 to 4 atoms): 9 to 12 s each on 4 vCPUs (AMD EPYC).", "ωB97X-D3(BJ) relaxations and vibrations, and single points in four functionals, in PySCF, 2 runs (3 to 4 atoms): 12 to 16 s each on 4 vCPUs (AMD EPYC).", "search for a reaction's path, with the learned potential OrbMol-v2, 2 runs (31 atoms): 925 to 975 s each on 16 vCPUs (Intel Xeon).", "ωB97X-D3(BJ) saddle search and vibrations, and single points in four functionals, in PySCF (31 atoms): 8,791 s on 16 vCPUs (Intel Xeon).", "ωB97X-D3(BJ) relaxation of a complex, its vibrations, and single points in four functionals, in PySCF (31 atoms): 8,045 s on 16 vCPUs (AMD EPYC)."]}